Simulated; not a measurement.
{"property": "how strain changes a point defect's energies", "host": "polar Hf0.5Zr0.5O2 with its cations ordered", "formula": "HfZrO4", "defect": "Al on a site of Zr paired with F on a site of O", "symbol": "Al_Zr–F_O", "method": "Plane-wave PAW DFT, in a supercell of 144 sites with one k-point away from Γ, Gaussian smearing of 0.01 eV and no symmetry, at 0 K and without vibrations, dispersion or spin–orbit coupling. Each charge starts from its own lowest site, structure and spin, which a search of many sites, rebonded shapes and random moves had found in r²SCAN and HSE06, without strain and with an older build. HSE06 relaxed the atoms to 0.005 eV/Å without strain, and to 0.01 at each strain of the series. DD-r²SCAN and r²SCAN each moved the atoms again, without strain. Each method has its own lattice and elastic constants, and its cutoff's middle is 510 eV in HSE06, 570 eV in DD-r²SCAN and 570 eV in r²SCAN. DD-r²SCAN is a dielectric-dependent global hybrid on r²SCAN, whose 20.5% of exact exchange is the inverse of r²SCAN's optical permittivity. Each relaxed cell was searched for lower electronic states, with an open shell's net spin held. A strained one starts from the unstrained structure and magnetic order, so another form may come lower under strain. Dipoles come from the stress less the perfect supercell's, averaged over the defect's own symmetry. Charged formation energies have Kumagai and Oba's correction, with r²SCAN's static permittivity and its slope in the strain. Their dipoles take the band edge's own slope, in place of the program's estimated offset.", "known_error": "Against measurements, and as a share of their mean size, HSE06 missed the volumes of 12 dopants in Si, Ge, GaAs and diamond by 20% on average, the pressure shifts of 16 levels in Si, Ge, GaAs and InP by 19%, and the traceless dipoles of 6 defects in Si and diamond by 26%, with every clear sign right. Most of those levels' shifts are largely the band's own. No other host was checked, and so no oxide or nitride.", "definitions": "Strain and stress are positive in tension. The conventional cell's a lies along x and its b in the plane of x and y, and tensors are listed as xx, yy, zz, yz, xz and xy. The elastic dipole is minus the formation energy's slope in the strain, with the atoms' chemical potentials fixed. The relaxation volume is that energy's slope in the pressure, where 1 Å³ is 6.24 meV/GPa. It's the crystal's change of volume at a fixed number of sites. An atom's listed neighbours are only its nearest, and may leave out bonds that are over about a tenth longer. A charged defect's values depend on where its electrons go, and have the Fermi level tied to the valence band's top unless they name the conduction band. Where a strain splits either edge, dipoles and slopes take its mean, while the series takes the highest valence state and the lowest conduction one. Under biaxial strain the crystal is a film on the named plane with a free face, and under uniaxial stress a bar along the named direction with free sides, both by linear elasticity. The values hold only for the printed form and its copies under the host's symmetry. Any form on an unlike site or along an unlike bond wasn't strained, though it can lie close in energy and have slopes of the other sign.", "notes": ["By the search it can also take the charge +1, at which it wasn't strained.", "All the methods share a supercell and k-point that needn't have the host's symmetry. Where an unpaired electron has nearly equal orbitals to choose from, that can pick one or turn the dipole.", "The series has no value for the charge -2 at any strain, since its run didn't finish."], "host_crystal": {"space_group": "Pc", "a_b_c_Å": {"HSE06": [5.256, 5.046, 5.072], "DD-r²SCAN": [5.242, 5.034, 5.059], "r²SCAN": [5.265, 5.051, 5.078]}, "β_in_HSE06_degrees": 90.2, "volume_per_atom_Å3": {"HSE06": 11.21, "DD-r²SCAN": 11.13, "r²SCAN": 11.25}, "bulk_modulus_GPa": {"HSE06": 215, "DD-r²SCAN": 227, "r²SCAN": 214}, "elastic_constants_in_HSE06_GPa": {"C11": 370, "C12": 141, "C13": 105, "C22": 415, "C23": 132, "C25": 3, "C33": 406, "C35": 3, "C44": 95, "C46": -2, "C55": 88, "C66": 130}, "band_gap_eV": {"HSE06": 5.63, "DD-r²SCAN": 6.36, "r²SCAN": 4.47}, "gap_under_pressure_meV_per_GPa": {"HSE06": 10.9, "DD-r²SCAN": 13.5, "r²SCAN": 13.0}, "dipole_to_add_per_unit_charge_for_the_conduction_band_in_HSE06_eV": [-0.3, 3.6, 4.3, 0.0, 0.6, 0.0]}, "states": [{"charge": 0, "net_spin_μB": 0, "structure_in_HSE06": {"point_group_within_0.1_Å": "1", "in_words": "One Al has 5 O at 1.89 to 1.99 Å and 1 F at 1.98 Å, and lies 0.38 Å from a site of Zr, which in the perfect crystal has 7 neighbours at a mean 2.16 Å. One F has 1 Al at 1.98 Å, 1 Hf at 2.40 Å and 1 Zr at 2.44 Å, and lies 0.33 Å from a site of O, which in the perfect crystal has 3 neighbours at a mean 2.10 Å.", "nearest_atoms_Å": ["Al -0.52 0.72 0.44", "F 0.53 -0.70 -0.46", "O -0.81 -0.32 2.00", "O -1.54 1.99 1.48", "O -1.97 -0.28 -0.43", "O 0.99 1.62 1.31", "O -1.15 1.95 -0.98", "Hf 0.08 -2.03 -2.40", "Zr 2.48 -1.98 0.27"]}, "Bader_charges_and_volumes_in_HSE06": "Al +2.60 e and 3.5 Å³; F -0.88 e and 12.5 Å³; the perfect host's Hf +2.78 e and 9.7 Å³; the perfect host's O -1.38 e and 11.9 Å³; the perfect host's Zr +2.74 e and 9.8 Å³", "elastic_dipole_eV": {"HSE06": [1.0, -6.0, -3.2, -2.6, -3.8, -0.3], "DD-r²SCAN": [-0.2, -6.8, -3.7, -2.7, -4.0, -0.2], "r²SCAN": [0.2, -6.2, -3.5, -2.5, -3.7, -0.1]}, "relaxation_volume_Å3": {"HSE06": -1.7, "DD-r²SCAN": -2.3, "r²SCAN": -2.2}, "slopes_of_the_formation_energy": {"meV_per_%_of_biaxial_strain": {"(0 0 1)": {"HSE06": 31, "DD-r²SCAN": 47, "r²SCAN": 39}}, "meV_per_%_of_strain_under_uniaxial_stress": {"[1 0 0]": {"HSE06": -32, "DD-r²SCAN": -24, "r²SCAN": -26}}}}, {"charge": -1, "net_spin_μB": 1, "structure_in_HSE06": {"point_group_within_0.04_Å": "1", "in_words": "One Al has 5 O at 1.90 to 1.98 Å and 1 F at 1.92 Å, and lies 0.37 Å from a site of Zr, which in the perfect crystal has 7 neighbours at a mean 2.16 Å. One F has 1 Al at 1.92 Å, 1 Hf at 2.42 Å and 1 Zr at 2.46 Å, and lies 0.45 Å from a site of O, which in the perfect crystal has 3 neighbours at a mean 2.10 Å. The host's other largest moves are O by 0.32 Å. The largest moments, in μB, are 0.48 on Zr.", "nearest_atoms_Å": ["Al -0.52 0.65 0.48", "F 0.53 -0.64 -0.49", "O -0.81 -0.39 2.04", "O -1.53 1.93 1.53", "O -1.98 -0.34 -0.38", "O 1.00 1.56 1.36", "O -1.15 1.89 -0.94", "Hf 0.07 -2.10 -2.36", "Zr 2.37 -2.03 0.37", "O 1.55 1.82 -1.18"]}, "Bader_charges_and_volumes_in_HSE06": "Al +2.60 e and 3.4 Å³; F -0.90 e and 12.3 Å³", "elastic_dipole_eV": {"HSE06": [-0.5, -0.3, 1.5, -3.4, -3.2, -0.9], "DD-r²SCAN": [-1.3, -0.3, 1.4, -3.7, -3.4, -0.6], "r²SCAN": [-1.0, -1.1, 1.2, -3.5, -3.2, -0.8]}, "relaxation_volume_Å3": {"HSE06": 0.2, "DD-r²SCAN": 0.0, "r²SCAN": -0.2}, "relaxation_volume_with_the_Fermi_level_at_the_conduction_band_Å3": {"HSE06": -1.5, "DD-r²SCAN": -2.2, "r²SCAN": -2.2}, "slopes_of_the_formation_energy": {"meV_per_%_of_biaxial_strain": {"(0 0 1)": {"HSE06": 17, "DD-r²SCAN": 25, "r²SCAN": 28}}, "meV_per_%_of_strain_under_uniaxial_stress": {"[1 0 0]": {"HSE06": 7, "DD-r²SCAN": 15, "r²SCAN": 10}}}}, {"charge": -2, "net_spin_μB": 0, "structure_in_HSE06": {"point_group_within_0.1_Å": "1", "in_words": "One Al has 5 O at 1.89 to 1.99 Å and 1 F at 1.91 Å, and lies 0.37 Å from a site of Zr, which in the perfect crystal has 7 neighbours at a mean 2.16 Å. One F has 1 Al at 1.91 Å, 1 Hf at 2.41 Å and 1 Zr at 2.47 Å, and lies 0.52 Å from a site of O, which in the perfect crystal has 3 neighbours at a mean 2.10 Å. The host's other largest moves are O by 0.34 Å and O by 0.32 Å.", "nearest_atoms_Å": ["Al -0.52 0.61 0.51", "F 0.54 -0.60 -0.52", "O -0.82 -0.41 2.07", "O -1.53 1.91 1.56", "O -2.00 -0.36 -0.34", "O 1.00 1.53 1.40", "O -1.16 1.86 -0.91", "Hf 0.06 -2.13 -2.33", "Zr 2.25 -2.09 0.44", "O 1.55 1.81 -1.15", "O 1.27 -3.73 1.69"]}, "Bader_charges_and_volumes_in_HSE06": "Al +2.60 e and 3.4 Å³; F -0.90 e and 12.1 Å³", "elastic_dipole_eV": {"HSE06": [1.1, 3.7, 6.5, -3.8, -2.7, -2.2], "DD-r²SCAN": [0.6, 3.4, 6.5, -4.2, -2.9, -2.1], "r²SCAN": [0.4, 3.2, 6.4, -3.9, -2.9, -1.8]}, "relaxation_volume_Å3": {"HSE06": 2.8, "DD-r²SCAN": 2.5, "r²SCAN": 2.5}, "relaxation_volume_with_the_Fermi_level_at_the_conduction_band_Å3": {"HSE06": -0.7, "DD-r²SCAN": -1.8, "r²SCAN": -1.7}, "slopes_of_the_formation_energy": {"meV_per_%_of_biaxial_strain": {"(0 0 1)": {"HSE06": -11, "DD-r²SCAN": -1, "r²SCAN": 2}}, "meV_per_%_of_strain_under_uniaxial_stress": {"[1 0 0]": {"HSE06": 10, "DD-r²SCAN": 16, "r²SCAN": 17}}}}], "levels": [{"transition": "(0/-1)", "notes": ["In r²SCAN it lies outside the gap."], "above_the_valence_band_eV": {"HSE06": 5.41, "DD-r²SCAN": 5.82, "r²SCAN": 4.55}, "growth_of_its_distance_from_the_valence_band_meV_per_GPa": {"HSE06": 12, "DD-r²SCAN": 14, "r²SCAN": 13}, "growth_of_its_distance_from_the_conduction_band_meV_per_GPa": {"HSE06": -1, "DD-r²SCAN": -1, "r²SCAN": 0}}, {"transition": "(-1/-2)", "notes": ["In r²SCAN it lies outside the gap."], "above_the_valence_band_eV": {"HSE06": 5.49, "DD-r²SCAN": 5.98, "r²SCAN": 4.64}, "growth_of_its_distance_from_the_valence_band_meV_per_GPa": {"HSE06": 16, "DD-r²SCAN": 16, "r²SCAN": 17}, "growth_of_its_distance_from_the_conduction_band_meV_per_GPa": {"HSE06": -5, "DD-r²SCAN": -2, "r²SCAN": -4}}], "agreement_of_the_methods": "Each of the defect's volumes and slopes has 3 methods. Of the 13 that aren't close to zero, they differ on the sign of 1 (the biaxial slope for the charge -2 on (0 0 1)), and their range is a median 34% of the largest size. They agree on the order of the charges' volumes.", "series_in_HSE06": {"hydrostatic_pressure": {"volume_change_%": [-1.5, 0.0, 1.5], "pressure_GPa": [3.38, 0.0, -3.06], "band_gap_eV": [5.668, 5.627, 5.598], "charge_0": {"change_in_formation_energy_meV": [-44, 0, 24], "mean_distance_from_Al_to_its_5_nearest_O_Å": [1.945, 1.95, 1.954], "mean_distance_from_F_to_its_1_nearest_Al_Å": [1.973, 1.978, 1.983]}, "charge_-1": {"change_in_formation_energy_meV": [-3, 0, -8], "mean_distance_from_Al_to_its_5_nearest_O_Å": [1.948, 1.953, 1.957], "mean_distance_from_F_to_its_1_nearest_Al_Å": [1.918, 1.923, 1.928]}, "charge_-2": {"change_in_formation_energy_meV": [null, 0, null], "mean_distance_from_Al_to_its_5_nearest_O_Å": [null, 1.954, null], "mean_distance_from_F_to_its_1_nearest_Al_Å": [null, 1.911, null]}, "(0/-1)_above_the_valence_band_eV": [5.455, 5.414, 5.382], "(-1/-2)_above_the_valence_band_eV": [null, 5.493, null]}, "biaxial_strain_on_(0 0 1)": {"strain_%": [-2.0, -1.0, 0.0, 1.0, 2.0], "stress_GPa": [-10.21, -4.89, 0.0, 4.36, 8.01], "volume_change_per_unit_strain": 1.42, "band_gap_eV": [5.648, 5.638, 5.627, 5.625, 5.643], "rise_of_the_valence_top_beyond_its_mean_slope_meV": [0, -1, 0, -4, -19], "charge_0": {"change_in_formation_energy_meV": [-137, -50, 0, 10, -24], "mean_distance_from_Al_to_its_5_nearest_O_Å": [1.949, 1.949, 1.95, 1.95, 1.947], "mean_distance_from_F_to_its_1_nearest_Al_Å": [1.935, 1.957, 1.978, 2.0, 2.035]}, "charge_-1": {"change_in_formation_energy_meV": [-112, -36, 0, 4, -19], "mean_distance_from_Al_to_its_5_nearest_O_Å": [1.948, 1.95, 1.953, 1.955, 1.955], "mean_distance_from_F_to_its_1_nearest_Al_Å": [1.904, 1.913, 1.923, 1.935, 1.945]}, "charge_-2": {"change_in_formation_energy_meV": [null, null, 0, null, null], "mean_distance_from_Al_to_its_5_nearest_O_Å": [null, null, 1.954, null, null], "mean_distance_from_F_to_its_1_nearest_Al_Å": [null, null, 1.911, null, null]}, "(0/-1)_above_the_valence_band_eV": [5.44, 5.428, 5.414, 5.409, 5.419], "(-1/-2)_above_the_valence_band_eV": [null, null, 5.493, null, null]}, "uniaxial_stress_along_[1 0 0]": {"strain_%": [-1.0, 0.0, 1.0], "stress_GPa": [-3.24, 0.0, 2.98], "volume_change_per_unit_strain": 0.55, "band_gap_eV": [5.607, 5.627, 5.648], "charge_0": {"change_in_formation_energy_meV": [24, 0, -40], "mean_distance_from_Al_to_its_5_nearest_O_Å": [1.95, 1.95, 1.948], "mean_distance_from_F_to_its_1_nearest_Al_Å": [1.985, 1.978, 1.973]}, "charge_-1": {"change_in_formation_energy_meV": [-14, 0, 0], "mean_distance_from_Al_to_its_5_nearest_O_Å": [1.953, 1.953, 1.951], "mean_distance_from_F_to_its_1_nearest_Al_Å": [1.925, 1.923, 1.924]}, "charge_-2": {"change_in_formation_energy_meV": [null, 0, null], "mean_distance_from_Al_to_its_5_nearest_O_Å": [null, 1.954, null], "mean_distance_from_F_to_its_1_nearest_Al_Å": [null, 1.911, null]}, "(0/-1)_above_the_valence_band_eV": [5.376, 5.414, 5.455], "(-1/-2)_above_the_valence_band_eV": [null, 5.493, null]}}, "run_times": ["HSE06 relaxation and search for lower states of the perfect supercell, in the DFT code (144 atoms): 38 s on one H100.", "HSE06 relaxation and search for lower states, in the DFT code, 3 runs (144 atoms): 1,220 to 2,833 s each on 16 vCPUs (AMD EPYC, AMD EPYC 9755).", "HSE06 relaxations and searches for lower states under strain of the perfect supercell, in the DFT code, 2 runs (144 atoms): 71 to 140 s each on one H200.", "HSE06 relaxations and searches for lower states under strain of the perfect supercell, in the DFT code (144 atoms): 72 s on one H100.", "HSE06 relaxations and searches for lower states under strain, in the DFT code, 2 runs (144 atoms): 9,023 to 18,976 s each on 16 vCPUs (AMD EPYC, Intel Xeon).", "DD-r²SCAN relaxation and search for lower states of the perfect supercell, in the DFT code (144 atoms): 51 s on one H100.", "DD-r²SCAN relaxation and search for lower states, in the DFT code, 3 runs (144 atoms): 49 to 121 s each on one H100.", "r²SCAN relaxation and search for lower states of the perfect supercell, in the DFT code (144 atoms): 185 s on 8 vCPUs (AMD EPYC).", "r²SCAN relaxation and search for lower states, in the DFT code, 3 runs (144 atoms): 406 to 981 s each on 8 vCPUs (Intel Xeon)."]}